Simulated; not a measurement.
{"material": "P-62m Pd₂Si(11-21) on F-43m ZnTe(110)", "family": "metals on semiconductors and insulators", "design": {"substrate": "ZnTe", "film": "Pd2Si", "fit": 1}, "method": "One abrupt interface between two stoichiometric slabs in vacuum, at 0 K, with the film strained to the substrate. Indices are on the axes of each space group's standard setting. Each crystal was relaxed beforehand in r²SCAN+rVV10 in VASP. The learned potential PET-MAD ranked its faces and endings, and with D3 chose the arrangement, and but for magnetic metals and some other magnets set the film's thinning and inner displacements and each slab's far face, which DFT holds as they are. r²SCAN+rVV10 in our DFT code (PAW, 480 eV, dipole correction) relaxed up to 6 Å on each side of the interface, and the same atoms of each slab alone, for up to three pairs of endings. The values are those of the pair with the highest work of separation less the cost of its two cuts, which is the potential's less what the bare slabs gain in DFT. Band edges are those of the unstrained bulk crystals in HSE06, plus any spin–orbit shift from r²SCAN in VASP, lined up by the atoms' potentials in each slab's middle, and followed to the interface along any field there.", "check_against_measurements": {"summary": "The barriers were compared with published measurements on 249 pairs, whatever face was measured and with a pair's two barriers related by its measured gap, and were 0.45 eV off for electrons and 0.53 for holes (root mean square), with the largest misses on wide gaps. Their differences between two substrates under one metal beat predicting none, though for electrons only narrowly without the gaps of over 5 eV, but those between two metals on one substrate didn't: they were 0.44 eV off against 0.38, though 70% of those measured at 0.2 eV or more had the right sign. The works were compared with those of 62 pairs, mostly from liquid drops on ceramics or glass and then raised by 28% (the median by which the solid metals' calculated surface energies exceed their liquids' measured surface tensions), and were 0.76 J/m² too high on average, most of all on nitrides, SiC and diamond, and their differences were worse than predicting none (1.04 against 0.54 J/m²). The dipole is unchecked. Where two metals' barriers were calculated to differ by 0.65 eV or more, the measured difference was typically a third of that, so a ranking of metals is the calculation's, and may not hold in real contacts. The 25 electron barriers that were calculated at 0.6 eV or less, with 1.5 eV or more for holes, were 0.5 eV too low on average. About a fifth of the library was added after this comparison: most of its magnets, ordered alloys and semimetals, every crystal of over 24 atoms, and those with Pr, Nd or a noble gas. Eleven electron barriers with those metals, seven of them Cr's, were then 0.77 eV off, or 0.43 without Cr on BN, which was 2.2 eV too low. Three more were stopped unfinished.", "properties": {"electron barrier": {"bar": "missed, with an error in a change of substrate of 0.63 eV, against a bar of 0.40 and 1.31 for predicting no change", "least_change_taken_as_resolved": "0.65 eV"}, "hole barrier": {"bar": "missed, with an error in a change of substrate of 0.80 eV, against a bar of 0.40 and 1.71 for predicting no change", "least_change_taken_as_resolved": "0.8 eV"}}, "failed": {"a barrier's change between two metals on one substrate": "an error of 0.44 eV, against a bar of 0.40 and 0.38 for predicting no change", "work of separation": "an error in a change of 1.04 J/m², against a bar of 0.45 and 0.54 for predicting no change"}}, "known_limit": "Against measurements of liquid metals on crystals with a gap, this method's works of separation did worse than predicting no change. They are those of ideal, clean faces, and can be many times the measured ones, above all on diamond, SiC and nitrides. Our DFT code often warns that a k-mesh, which is shifted off Γ, lacks the crystal's symmetry. For 107 bulk crystals with that warning, the HSE06 gaps were within 0.1 eV of VASP's. Its effect on the slabs is untested.", "warnings": ["Nothing tests how far the two crystals would react in time, or whether this interface could be grown. Other faces, endings or oxygen contents can give very different values."], "substrate": {"formula": "ZnTe", "space_group": "F-43m", "lattice_lengths_A": [6.085, 6.085, 6.085], "face": "(110)", "cells_in_the_ending": 1, "outer_planes_before_relaxing": "ZnTe, ZnTe at 2.2 Å", "on_the_relaxed_bare_face": "each element's outermost atom lies at a depth of 0.0 Å for Te and 0.7 Å for Zn", "hse06_gap_eV": 2.03, "r2scan_rvv10_gap_without_spin_orbit_coupling_eV": 1.83, "spin_orbit_coupling_included": true, "bare_ionisation_energy_eV": 5.37, "bare_electron_affinity_eV": 3.34}, "film": {"formula": "Pd2Si", "space_group": "P-62m", "lattice_lengths_A": [6.466, 6.466, 3.492], "face": "(11-21)", "cells_in_the_ending": 1, "outer_planes_before_relaxing": "Pd₂Si₂, Pd₃ at 0.6 Å, PdSi at 1.2 Å, Pd₂Si₂ at 2.5 Å", "on_the_relaxed_bare_face": "each element's outermost atom lies at a depth of 0.0 Å for Si and 0.0 Å for Pd", "note": "The lattice lengths are the unstrained crystal's, and the bare levels the strained film's.", "bare_work_function_eV": 5.09}, "fit": "2 cells of Pd₂Si(11-21) on 4 of ZnTe(110), with [1-213] along [1-1-2], in 104.7 Å² and 162 atoms; the film is strained by +1.4% and −3.1% in the plane and +1.0% along its normal", "values": {"electron_barrier_eV": 1.23, "hole_barrier_eV": 0.8, "work_of_separation_J_per_m2": 0.87, "shortest_distance_across_A": 2.52, "interface_dipole_eV": 0.52}, "standard_errors": {}, "definitions": {"electron_barrier_eV": "The substrate's conduction edge less the Fermi level.", "hole_barrier_eV": "The Fermi level less the substrate's valence edge.", "work_of_separation_J_per_m2": "The energy to part the interface into two relaxed slabs, with the film still strained.", "shortest_distance_across_A": "The shortest distance between an atom of the substrate and one of the film.", "interface_dipole_eV": "How far joining raises the film's levels against the substrate's, from where a common vacuum level puts them."}, "search": ["the learned potential PET-MAD, with D3's dispersion, relaxed 32 placings, and has a work of separation of 0.98 J/m² for this one", "ZnTe ends, before relaxing and in one cell of its face, in ZnTe, ZnTe at 2.2 Å", "Pd₂Si ends, before relaxing and in one cell of its face, in Pd₂Si₂, Pd₃ at 0.6 Å, PdSi at 1.2 Å, Pd₂Si₂ at 2.5 Å"], "other_endings": [], "bonding": "shortest distance across 2.52 Å (Si–Zn, the film's atom first); contacts within 1.17 times their covalent radii and 0.7 Å of both atoms' shortest: Si–Zn 1.9 per nm² at 2.52–2.59 Å, Si–Te 1.9 per nm² at 2.54–2.62 Å, Pd–Zn 8.6 per nm² at 2.56–3.00 Å, Pd–Te 4.8 per nm² at 2.69–2.93 Å", "structure": {"cell_A": [[4.303, 6.085, 0.0], [-12.909, 6.085, 0.0], [0.0, 0.0, 43.2]], "symbols": "Zn Te Zn Te Zn Te Zn Te Zn Te Zn Te Zn Te Zn Te Zn Te Zn Te Zn Te Zn Te Zn Te Zn Te Zn Te Zn Te Zn Te Zn Te Zn Te Zn Te Zn Te Zn Te Zn Te Zn Te Zn Te Zn Te Zn Te Zn Te Zn Te Zn Te Zn Te Zn Te Zn Te Zn Te Zn Te Zn Te Si Pd Pd Pd Pd Pd Pd Si Si Si Pd Pd Pd Pd Pd Pd Si Si Si Pd Pd Pd Pd Pd Pd Si Si Si Pd Pd Pd Pd Pd Pd Si Si Si Pd Pd Pd Pd Pd Pd Si Si Si Pd Pd Pd Pd Pd Pd Si Si Si Pd Pd Pd Pd Pd Pd Si Si Si Pd Pd Pd Pd Pd Pd Si Si Si Pd Pd Pd Pd Pd Pd Si Si Si Pd Pd Pd Pd Pd Pd Si Si", "substrate_atoms": 72, "positions_from_the_learned_potential_A": [[-8.61, 5.62, 7.39], [-6.46, 10.49, 6.66], [-6.46, 9.14, 8.93], [-8.61, 7.61, 9.03], [-8.61, 12.16, 11.18], [-6.45, 10.63, 11.13], [-6.45, 9.13, 13.3], [-8.61, 7.61, 13.3], [-8.61, 6.09, 15.45], [-6.45, 10.65, 15.45], [-6.45, 9.13, 17.6], [-8.61, 7.61, 17.6], [-8.61, 6.07, 19.74], [-6.48, 10.67, 19.71], [-6.54, 9.14, 21.82], [-8.59, 7.5, 21.97], [-8.74, 5.98, 24.17], [-6.64, 10.67, 23.91], [-4.31, 5.62, 7.39], [-6.46, 4.4, 6.66], [-6.46, 3.06, 8.93], [-4.31, 7.61, 9.03], [-8.61, 6.07, 11.18], [-6.45, 4.55, 11.13], [-2.15, 9.13, 13.3], [-4.3, 7.61, 13.3], [-4.3, 6.09, 15.45], [-6.45, 4.56, 15.45], [-2.15, 9.13, 17.6], [-4.3, 7.61, 17.6], [-4.3, 6.15, 19.79], [-6.43, 4.59, 19.74], [-2.11, 9.11, 21.83], [-4.33, 7.75, 21.94], [-4.25, 6.8, 24.43], [-6.16, 4.75, 23.83], [-8.61, 11.7, 7.39], [2.15, 4.4, 6.66], [2.15, 3.06, 8.93], [-0.0, 1.53, 9.03], [0.0, 6.07, 11.18], [2.15, 4.55, 11.13], [2.15, 3.04, 13.3], [0.0, 1.52, 13.3], [0.0, 0.0, 15.45], [2.15, 4.56, 15.45], [2.15, 3.04, 17.6], [-0.0, 1.52, 17.6], [4.28, 6.09, 19.75], [2.16, 4.53, 19.79], [-10.73, 9.0, 21.88], [-0.05, 1.53, 21.91], [-0.15, 0.15, 24.13], [2.17, 4.37, 24.12], [-0.01, 5.62, 7.39], [-2.15, 4.4, 6.66], [-2.15, 3.06, 8.93], [-0.0, 7.61, 9.03], [-4.3, 6.07, 11.18], [-2.15, 4.55, 11.13], [-2.15, 3.04, 13.3], [-0.0, 7.61, 13.3], [0.0, 6.09, 15.45], [-2.15, 4.56, 15.45], [-2.15, 3.04, 17.6], [-0.0, 7.61, 17.6], [0.03, 6.09, 19.75], [-2.16, 4.63, 19.68], [-2.16, 3.02, 21.72], [0.05, 7.61, 21.91], [0.08, 6.01, 24.03], [-2.27, 4.9, 23.52], [1.05, 7.47, 36.49], [-3.78, 3.65, 36.53], [-4.4, 6.27, 36.01], [-3.55, 9.11, 36.07], [0.1, 5.29, 36.06], [-1.19, 7.75, 35.48], [-7.79, 5.86, 35.49], [-2.22, 5.24, 35.58], [-5.84, 4.24, 35.56], [-4.73, 7.91, 34.29], [1.19, 7.2, 34.08], [-3.65, 3.82, 33.73], [-2.87, 6.53, 33.63], [-5.71, 5.71, 33.61], [-0.56, 5.11, 33.26], [-2.72, 9.34, 33.32], [-1.55, 2.62, 33.0], [-0.84, 7.69, 32.98], [-4.11, 5.49, 31.84], [-4.64, 7.85, 31.8], [1.23, 7.47, 31.34], [-2.25, 4.11, 31.27], [-5.09, 3.31, 31.28], [-6.38, 5.77, 30.83], [-2.17, 6.94, 30.9], [-3.09, 9.35, 30.68], [-0.22, 5.3, 30.68], [-3.49, 3.02, 29.45], [-4.02, 5.35, 29.41], [-4.62, 8.02, 28.99], [-8.12, 4.67, 28.87], [-0.18, 6.94, 28.94], [-5.81, 3.27, 28.5], [-1.5, 4.45, 28.53], [-2.5, 6.92, 28.31], [-6.04, 5.83, 28.25], [-5.06, 9.65, 27.04], [-3.51, 2.88, 26.97], [-3.88, 5.56, 26.64], [-3.27, 8.25, 26.43], [-5.92, 7.42, 26.47], [-0.96, 6.77, 26.23], [-7.39, 4.97, 26.24], [-1.88, 4.37, 25.98], [-5.55, 3.25, 25.92], [-5.4, 10.51, 36.49], [-10.23, 6.69, 36.53], [2.06, 3.23, 36.01], [2.9, 6.06, 36.07], [-6.35, 8.33, 36.06], [-7.64, 10.79, 35.48], [-1.33, 2.81, 35.49], [-8.67, 8.28, 35.58], [0.61, 1.2, 35.56], [1.73, 4.87, 34.29], [-5.27, 10.24, 34.08], [-10.1, 6.86, 33.73], [-9.32, 9.57, 33.63], [0.74, 2.67, 33.61], [-7.01, 8.16, 33.26], [3.73, 6.3, 33.32], [-8.0, 5.66, 33.0], [-7.3, 10.74, 32.98], [-10.56, 8.53, 31.84], [1.81, 4.81, 31.8], [-5.23, 10.51, 31.34], [-8.7, 7.16, 31.27], [-11.55, 6.35, 31.28], [0.09, 2.72, 30.81], [-8.64, 9.98, 30.87], [3.35, 6.32, 30.69], [-6.68, 8.36, 30.72], [-9.91, 6.08, 29.46], [-10.45, 8.41, 29.3], [1.81, 4.99, 28.94], [-1.67, 1.62, 28.84], [-6.59, 9.98, 28.95], [-12.23, 6.29, 28.61], [-7.89, 7.47, 28.57], [-8.92, 9.99, 28.3], [0.37, 2.84, 28.26], [1.35, 6.62, 26.96], [-9.92, 6.02, 26.97], [-10.25, 8.75, 26.4], [3.37, 5.42, 26.53], [0.48, 4.4, 26.44], [-7.37, 9.76, 26.32], [-1.09, 2.04, 26.02], [-8.23, 7.51, 26.07], [-11.97, 7.08, 26.34]], "relaxed_positions_A": [[-8.61, 5.62, 7.39], [-6.46, 10.49, 6.66], [-6.46, 9.14, 8.93], [-8.61, 7.61, 9.03], [-8.61, 12.16, 11.18], [-6.45, 10.63, 11.13], [-6.45, 9.13, 13.3], [-8.61, 7.61, 13.3], [-8.61, 6.09, 15.45], [-6.45, 10.65, 15.45], [-6.45, 9.13, 17.6], [-8.61, 7.61, 17.6], [-8.61, 6.06, 19.76], [-6.48, 10.65, 19.71], [-6.56, 9.12, 21.82], [-8.6, 7.46, 21.99], [-8.83, 5.98, 24.23], [-6.72, 10.69, 23.87], [-4.31, 5.62, 7.39], [-6.46, 4.4, 6.66], [-6.46, 3.06, 8.93], [-4.31, 7.61, 9.03], [-8.61, 6.07, 11.18], [-6.45, 4.55, 11.13], [-2.15, 9.13, 13.3], [-4.3, 7.61, 13.3], [-4.3, 6.09, 15.45], [-6.45, 4.56, 15.45], [-2.15, 9.13, 17.6], [-4.3, 7.61, 17.6], [-4.3, 6.15, 19.82], [-6.42, 4.59, 19.74], [-2.12, 9.11, 21.85], [-4.33, 7.76, 21.95], [-4.15, 6.86, 24.48], [-6.1, 4.76, 23.85], [-8.61, 11.7, 7.39], [2.15, 4.4, 6.66], [2.15, 3.06, 8.93], [-0.0, 1.53, 9.03], [0.0, 6.07, 11.18], [2.15, 4.55, 11.13], [2.15, 3.04, 13.3], [0.0, 1.52, 13.3], [0.0, 0.0, 15.45], [2.15, 4.56, 15.45], [2.15, 3.04, 17.6], [0.0, 1.52, 17.6], [4.27, 6.06, 19.74], [2.15, 4.51, 19.8], [-10.74, 8.97, 21.89], [-0.06, 1.5, 21.88], [-0.2, 0.21, 24.17], [2.18, 4.35, 24.11], [-0.01, 5.62, 7.39], [-2.15, 4.4, 6.66], [-2.15, 3.06, 8.93], [-0.0, 7.61, 9.03], [-4.3, 6.07, 11.18], [-2.15, 4.55, 11.13], [-2.15, 3.04, 13.3], [0.0, 7.61, 13.3], [0.0, 6.09, 15.45], [-2.15, 4.56, 15.45], [-2.15, 3.04, 17.6], [0.0, 7.61, 17.6], [0.03, 6.08, 19.76], [-2.16, 4.62, 19.66], [-2.16, 2.98, 21.67], [0.04, 7.58, 21.91], [0.06, 5.98, 24.04], [-2.28, 4.86, 23.44], [1.06, 7.49, 36.52], [-3.77, 3.66, 36.56], [-4.39, 6.29, 36.03], [-3.54, 9.12, 36.09], [0.11, 5.31, 36.08], [-1.18, 7.77, 35.51], [-7.78, 5.87, 35.52], [-2.21, 5.26, 35.6], [-5.84, 4.26, 35.58], [-4.72, 7.93, 34.31], [1.2, 7.22, 34.1], [-3.64, 3.84, 33.75], [-2.86, 6.55, 33.66], [-5.71, 5.73, 33.64], [-0.55, 5.13, 33.29], [-2.71, 9.36, 33.35], [-1.54, 2.64, 33.02], [-0.84, 7.71, 33.01], [-4.1, 5.51, 31.86], [-4.63, 7.87, 31.82], [1.24, 7.49, 31.36], [-2.24, 4.13, 31.3], [-5.08, 3.33, 31.31], [-6.37, 5.79, 30.83], [-2.14, 6.95, 30.93], [-3.08, 9.35, 30.68], [-0.21, 5.3, 30.7], [-3.47, 3.04, 29.47], [-4.01, 5.37, 29.44], [-4.58, 8.05, 29.0], [-8.11, 4.67, 28.86], [-0.15, 6.96, 28.96], [-5.79, 3.3, 28.51], [-1.48, 4.49, 28.54], [-2.47, 6.96, 28.34], [-6.02, 5.82, 28.24], [-5.09, 9.69, 27.01], [-3.51, 2.93, 26.99], [-3.78, 5.66, 26.72], [-3.27, 8.32, 26.46], [-5.92, 7.42, 26.5], [-0.95, 6.83, 26.24], [-7.42, 5.01, 26.19], [-1.9, 4.39, 25.91], [-5.55, 3.26, 25.93], [-5.39, 10.53, 36.52], [-10.22, 6.71, 36.56], [2.07, 3.25, 36.03], [2.91, 6.08, 36.09], [-6.35, 8.35, 36.08], [-7.63, 10.81, 35.51], [-1.32, 2.83, 35.52], [-8.66, 8.3, 35.6], [0.62, 1.22, 35.58], [1.74, 4.89, 34.31], [-5.26, 10.26, 34.1], [-10.09, 6.88, 33.75], [-9.31, 9.59, 33.66], [0.75, 2.69, 33.64], [-7.0, 8.18, 33.29], [3.74, 6.32, 33.35], [-7.99, 5.68, 33.02], [-7.29, 10.75, 33.01], [-10.55, 8.55, 31.86], [1.82, 4.83, 31.82], [-5.22, 10.53, 31.36], [-8.69, 7.18, 31.3], [-11.54, 6.37, 31.31], [0.11, 2.74, 30.8], [-8.64, 10.0, 30.86], [3.35, 6.34, 30.7], [-6.67, 8.36, 30.74], [-9.91, 6.07, 29.5], [-10.45, 8.4, 29.31], [1.8, 4.99, 28.94], [-1.65, 1.64, 28.83], [-6.58, 9.96, 28.96], [-12.24, 6.25, 28.65], [-7.87, 7.46, 28.62], [-8.91, 9.96, 28.3], [0.39, 2.87, 28.24], [1.35, 6.65, 26.96], [-9.93, 6.05, 27.02], [-10.28, 8.78, 26.41], [3.36, 5.43, 26.56], [0.45, 4.43, 26.41], [-7.39, 9.78, 26.32], [-1.11, 2.06, 26.02], [-8.25, 7.53, 26.13], [-11.99, 7.08, 26.38]], "largest_force_eV_per_A": 0.018}, "run_times": ["structure search with the learned potential PET-MAD and D3 (162 atoms): 267 s on 16 vCPUs (AMD EPYC).", "r²SCAN+rVV10 potentials and edges of a bulk crystal in our DFT code (2 atoms): 4 s on 16 vCPUs (AMD EPYC).", "HSE06 band edges of a bulk crystal in our DFT code (2 atoms): 26 s on 16 vCPUs (Intel Xeon).", "r²SCAN+rVV10 relaxation of a slab in our DFT code, 3 runs (72 to 162 atoms): 33 to 795 s each on 16 vCPUs (AMD EPYC, Intel Xeon).", "r²SCAN+rVV10 single point of a slab in our DFT code, 3 runs (72 to 162 atoms): 56 to 585 s each on 16 vCPUs (AMD EPYC, Intel Xeon)."]}